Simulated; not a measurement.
{"material": "C2/m As₂Te₃(201) on I-42d CuInSe₂(110)", "family": "junctions of semiconductors and insulators", "design": {"substrate": "CuInSe2", "film": "As2Te3", "fit": 1}, "method": "One abrupt interface between two stoichiometric slabs in vacuum, at 0 K, with the film strained to the substrate. Indices are on the axes of each space group's standard setting. Each crystal was relaxed beforehand in r²SCAN+rVV10 in VASP. The learned potential PET-MAD ranked its faces and endings, and with D3 chose the arrangement, and but for magnetic metals and some other magnets set the film's thinning and inner displacements and each slab's far face, which DFT holds as they are. r²SCAN+rVV10 in our DFT code (PAW, 480 eV, dipole correction) relaxed up to 6 Å on each side of the interface, and the same atoms of each slab alone, for up to three pairs of endings. The values are those of the pair with the highest work of separation less the cost of its two cuts, which is the potential's less what the bare slabs gain in DFT. Band edges are those of the unstrained bulk crystals in HSE06, plus any spin–orbit shift from r²SCAN in VASP, lined up by the atoms' potentials in each slab's middle, and followed to the interface along any field there.", "check_against_measurements": {"summary": "The valence offsets were compared with published measurements on 103 pairs, whatever face was measured, and the conduction offsets on 40, many of them derived from measured gaps. They were 0.91 and 0.93 eV off (root mean square). Half of the valence offsets were within 0.38 eV, but 19 missed by over 1 eV, and the worst by 3.9 eV. Sorted afterwards, those with a face that is said to be made neutral by a partly filled plane, or with a warning of a field, did no better than predicting no change, and those with a gap of over 6 eV were about 1.2 eV off. The work and the dipole are unchecked. About a fifth of the library was added after this comparison: most of its magnets, ordered alloys and semimetals, every crystal of over 24 atoms, and those with Pr, Nd or a noble gas.", "properties": {"valence offset": {"bar": "missed, with a mean error in a change of 0.92 eV, against a bar of 0.35 and 1.76 for predicting no change", "least_change_taken_as_resolved": "0.95 eV"}, "conduction offset": {"bar": "missed, with a mean error in a change of 0.70 eV, against a bar of 0.35 and 1.42 for predicting no change", "least_change_taken_as_resolved": "0.95 eV"}}}, "known_limit": "Our DFT code often warns that a k-mesh, which is shifted off Γ, lacks the crystal's symmetry. For 107 bulk crystals with that warning, the HSE06 gaps were within 0.1 eV of VASP's. Its effect on the slabs is untested.", "warnings": ["Spin–orbit coupling may close or invert As₂Te₃'s gap, which these edges don't allow for, so they may be out by a few tenths of an eV.", "Nothing tests how far the two crystals would react in time, or whether this interface could be grown. Other faces, endings or oxygen contents can give very different values."], "caution": "Some of these results are doubtful; see the notes after them.", "substrate": {"formula": "CuInSe2", "space_group": "I-42d", "lattice_lengths_A": [5.786, 5.786, 11.613], "face": "(110)", "cells_in_the_ending": 1, "outer_planes_before_relaxing": "CuInSe₂, CuInSe₂ at 2.2 Å", "on_the_relaxed_bare_face": "each element's outermost atom lies at a depth of 0.0 Å for Se, 0.9 Å for In and 0.9 Å for Cu", "hse06_gap_eV": 0.74, "r2scan_rvv10_gap_without_spin_orbit_coupling_eV": 0.03, "spin_orbit_coupling_included": true, "bare_ionisation_energy_eV": 5.55, "bare_electron_affinity_eV": 4.81}, "film": {"formula": "As2Te3", "space_group": "C2/m", "lattice_lengths_A": [14.653, 4.022, 10.022], "face": "(201)", "cells_in_the_ending": 1, "outer_planes_before_relaxing": "Te, Te at 0.6 Å, AsTe at 1.3 Å, As at 1.9 Å", "on_the_relaxed_bare_face": "each element's outermost atom lies at a depth of 0.0 Å for Te and 1.5 Å for As", "note": "The lattice lengths are the unstrained crystal's, and the bare levels the strained film's.", "hse06_gap_eV": 0.67, "r2scan_rvv10_gap_without_spin_orbit_coupling_eV": 0.57, "spin_orbit_coupling_included": true, "bare_ionisation_energy_eV": 4.9, "bare_electron_affinity_eV": 4.24}, "fit": "3 cells of As₂Te₃(201) on 3 of CuInSe₂(110), with [010] along [001], in 142.5 Å² and 252 atoms; the film is strained by −3.7% and −4.7% in the plane and +4.2% along its normal", "values": {"valence_offset_eV": -0.05, "conduction_offset_eV": -0.13, "work_of_separation_J_per_m2": 0.29, "shortest_distance_across_A": 2.89, "interface_dipole_eV": -0.7, "alignment": "between types I and II, as the two valence edges are nearly level"}, "standard_errors": {}, "definitions": {"valence_offset_eV": "The film's valence edge less the substrate's.", "conduction_offset_eV": "The film's conduction edge less the substrate's.", "work_of_separation_J_per_m2": "The energy to part the interface into two relaxed slabs, with the film still strained.", "shortest_distance_across_A": "The shortest distance between an atom of the substrate and one of the film.", "interface_dipole_eV": "How far joining raises the film's levels against the substrate's, from where a common vacuum level puts them."}, "search": ["the learned potential PET-MAD, with D3's dispersion, relaxed 32 placings, and has a work of separation of 0.32 J/m² for this one", "CuInSe₂ ends, before relaxing and in one cell of its face, in CuInSe₂, CuInSe₂ at 2.2 Å", "As₂Te₃ ends, before relaxing and in one cell of its face, in Te, Te at 0.6 Å, AsTe at 1.3 Å, As at 1.9 Å"], "other_endings": [], "bonding": "shortest distance across 2.89 Å (Te–Cu, the film's atom first); contacts within 1.17 times their covalent radii and 0.7 Å of both atoms' shortest: Te–Cu 0.7 per nm² at 2.89 Å, Te–In 1.4 per nm² at 2.96–3.06 Å", "structure": {"cell_A": [[-9.493, 6.689, 0.0], [-2.323, -13.378, 0.0], [0.0, 0.0, 60.48]], "symbols": "Se Cu In Se Se Cu In Se Se Cu In Se Se Cu In Se Se Cu In Se Se Cu In Se Se Cu In Se Se Cu In Se Se Cu In Se Se Cu In Se Se Cu In Se Se Cu In Se Se Cu In Se Se Cu In Se Se Cu In Se Se Cu In Se Se Cu In Se Se Cu In Se Se Cu In Se Se Cu In Se Se Cu In Se Se Cu In Se Se Cu In Se Se Cu In Se Se Cu In Se Se Cu In Se Se Cu In Se Se Cu In Se Se Cu In Se Se Cu In Se Se Cu In Se Se Cu In Se Se Cu In Se Te Te As Te As As Te As Te Te Te Te As Te As As Te As Te Te Te Te As Te As As Te As Te Te Te Te As Te As As Te As Te Te Te Te As Te As As Te As Te Te Te Te As Te As As Te As Te Te Te Te As Te As As Te As Te Te Te Te As Te As As Te As Te Te Te Te As Te As As Te As Te Te Te Te As Te As As Te As Te Te Te Te As Te As As Te As Te Te Te Te As Te As As Te As Te Te", "substrate_atoms": 132, "positions_from_the_learned_potential_A": [[-9.49, 4.08, 7.79], [-2.05, -3.61, 8.51], [-6.62, -0.17, 8.49], [-2.16, -5.76, 7.62], [-3.52, -2.35, 9.84], [-1.4, -6.56, 9.73], [-8.29, 3.27, 9.94], [-8.47, 0.69, 10.07], [-2.43, -5.93, 11.84], [-4.72, -6.69, 11.94], [-2.35, -3.31, 11.96], [-9.41, 4.27, 12.09], [-8.22, 0.94, 13.88], [-5.91, -3.34, 14.01], [-1.16, -6.69, 14.01], [-3.61, -2.61, 14.13], [-9.56, 4.08, 15.93], [-2.36, -3.34, 16.05], [-4.71, -6.69, 16.05], [-2.28, -5.75, 16.18], [-3.47, -2.41, 17.98], [-1.16, -6.69, 18.1], [-8.3, 3.34, 18.1], [-8.36, 0.74, 18.22], [-2.42, -5.95, 20.02], [-4.71, -6.69, 20.14], [-2.36, -3.34, 20.14], [-9.41, 4.28, 20.27], [-8.22, 0.94, 22.07], [-5.91, -3.34, 22.19], [-1.16, -6.69, 22.19], [-3.61, -2.61, 22.31], [-9.61, 4.12, 24.02], [-2.39, -3.35, 24.27], [-4.74, -6.71, 24.24], [-2.31, -5.75, 24.36], [-3.38, -2.38, 26.22], [-1.44, -6.55, 26.46], [-8.26, 3.3, 26.09], [-8.52, 0.72, 26.29], [-2.34, -5.97, 28.56], [-4.34, -6.76, 27.71], [-2.28, -3.41, 28.4], [-9.31, 4.15, 28.25], [-4.71, -9.3, 7.79], [-4.44, 3.07, 8.51], [-11.33, -6.86, 8.49], [-4.55, 0.93, 7.62], [-8.23, -9.04, 9.84], [-3.79, 0.13, 9.73], [-3.51, -10.11, 9.94], [-1.37, 0.69, 10.07], [-4.82, 0.76, 11.84], [-7.11, -0.01, 11.94], [-7.07, -10.0, 11.96], [-4.62, -9.11, 12.09], [-3.44, -12.44, 13.88], [-8.3, 3.34, 14.01], [-3.55, 0.0, 14.01], [-6.0, 4.08, 14.13], [-4.78, -9.3, 15.93], [-4.75, 3.34, 16.05], [-7.1, 0.0, 16.05], [-4.67, 0.94, 16.18], [-8.19, -9.1, 17.98], [-3.55, 0.0, 18.1], [-3.52, -10.03, 18.1], [-1.26, 0.74, 18.22], [-4.81, 0.74, 20.02], [-7.1, 0.0, 20.14], [-4.75, 3.34, 20.14], [-4.63, -9.1, 20.27], [-3.44, -12.44, 22.07], [-8.3, 3.34, 22.19], [-3.55, 0.0, 22.19], [-6.0, 4.08, 22.31], [-4.76, -9.31, 24.12], [-7.06, -10.03, 24.24], [-7.1, -0.02, 24.23], [-4.66, 0.93, 24.35], [-8.22, -9.01, 26.07], [-3.55, 0.04, 26.31], [-3.56, -10.02, 26.35], [-1.23, 0.75, 26.48], [-4.8, 0.7, 28.2], [-6.87, -0.2, 27.65], [-4.73, 3.28, 28.14], [-4.68, -9.0, 28.44], [-7.1, -2.61, 7.79], [-9.15, -3.61, 8.51], [-4.23, -6.86, 8.49], [-9.26, -5.76, 7.62], [-10.62, -2.35, 9.84], [-8.51, -6.56, 9.73], [-5.9, -3.42, 9.94], [-6.08, -6.0, 10.07], [-9.53, -5.93, 11.84], [-0.01, -0.01, 11.94], [-9.46, -3.31, 11.96], [-7.02, -2.42, 12.09], [-5.83, -5.75, 13.88], [-3.52, -10.03, 14.01], [-8.26, -6.69, 14.01], [-10.72, -2.61, 14.13], [-7.17, -2.61, 15.93], [-9.46, -3.34, 16.05], [0.0, 0.0, 16.05], [-9.38, -5.75, 16.18], [-10.58, -2.41, 17.98], [-8.26, -6.69, 18.1], [-5.91, -3.34, 18.1], [-5.97, -5.95, 18.22], [-9.52, -5.95, 20.02], [0.0, 0.0, 20.14], [-9.46, -3.34, 20.14], [-7.02, -2.41, 20.27], [-5.83, -5.75, 22.07], [-3.52, -10.03, 22.19], [-8.26, -6.69, 22.19], [-10.72, -2.61, 22.31], [-7.16, -2.62, 24.11], [-9.48, -3.31, 24.31], [-2.35, -13.35, 24.26], [-9.41, -5.73, 24.35], [-10.66, -2.3, 26.16], [-8.44, -6.58, 26.4], [-5.79, -3.3, 26.24], [-6.04, -5.9, 26.35], [-9.27, -6.02, 28.55], [-11.37, -6.87, 27.92], [-9.14, -3.67, 27.7], [-6.98, -2.45, 28.4], [-10.26, 1.51, 52.86], [-0.39, -1.29, 52.28], [-8.37, -2.51, 51.46], [-8.62, -6.25, 51.49], [-1.77, -3.25, 50.97], [-7.92, 4.83, 50.35], [-6.48, -3.2, 49.68], [-9.97, -4.8, 49.66], [-9.28, 2.9, 49.03], [-11.3, -6.68, 48.39], [-7.93, -5.28, 46.97], [-7.64, -1.48, 46.32], [-9.27, -7.18, 45.73], [-0.97, -2.06, 45.51], [-9.02, -3.45, 45.0], [-2.5, -4.29, 44.41], [-10.56, -5.68, 43.89], [-8.59, 3.89, 43.67], [-7.05, -4.03, 43.1], [-9.93, 1.99, 42.44], [-0.24, -1.08, 41.05], [-8.6, -6.2, 40.4], [-1.57, -2.98, 39.81], [-8.25, -2.32, 39.59], [-7.66, 5.21, 39.08], [-9.79, -4.55, 38.49], [-9.19, 2.98, 37.97], [-6.38, -3.05, 37.75], [-11.17, -6.51, 37.18], [-7.72, -4.95, 36.52], [-7.52, -1.37, 35.03], [-0.92, -2.02, 34.44], [-8.9, -3.23, 33.73], [-9.11, -7.03, 33.8], [-2.3, -3.96, 33.02], [-8.47, 4.18, 32.67], [-7.03, -3.97, 31.95], [-10.46, -5.41, 32.14], [-9.74, 2.18, 31.26], [-9.47, 6.22, 30.76], [-3.94, -2.95, 52.86], [-3.56, 0.94, 52.28], [-2.04, -6.97, 51.46], [-2.29, -10.71, 51.49], [-4.94, -1.02, 50.97], [-1.59, 0.37, 50.35], [-9.65, -0.98, 49.68], [-3.64, -9.26, 49.66], [-2.95, -1.56, 49.03], [-4.97, -11.14, 48.39], [-11.1, -3.05, 46.97], [-1.32, -5.94, 46.32], [-2.94, -11.64, 45.73], [-4.13, 0.17, 45.51], [-2.69, -7.91, 45.0], [-5.66, -2.06, 44.41], [-4.23, -10.13, 43.89], [-2.26, -0.57, 43.67], [-10.21, -1.8, 43.1], [-3.6, -2.47, 42.44], [-3.4, 1.15, 41.05], [-2.27, -10.66, 40.4], [-4.73, -0.75, 39.81], [-1.92, -6.78, 39.59], [-1.33, 0.75, 39.08], [-3.46, -9.01, 38.49], [-2.86, -1.47, 37.97], [-9.54, -0.82, 37.75], [-4.84, -10.97, 37.18], [-10.89, -2.72, 36.52], [-1.26, -5.77, 35.03], [-4.16, 0.31, 34.48], [-2.54, -7.66, 33.74], [-2.91, -11.55, 33.9], [-5.53, -1.65, 33.21], [-2.1, -0.27, 32.47], [-10.19, -1.73, 31.91], [-4.06, -9.9, 32.14], [-3.43, -2.28, 30.96], [-3.0, 1.68, 30.71], [-7.1, -0.72, 52.86], [-6.72, 3.17, 52.28], [-5.2, -4.74, 51.46], [-5.45, -8.48, 51.49], [-8.1, 1.21, 50.97], [-4.75, 2.6, 50.35], [-3.32, -5.43, 49.68], [-6.81, -7.03, 49.66], [-6.12, 0.67, 49.03], [-8.13, -8.91, 48.39], [-4.77, -7.51, 46.97], [-4.48, -3.71, 46.32], [-6.1, -9.41, 45.73], [-7.29, 2.4, 45.51], [-5.86, -5.68, 45.0], [-8.83, 0.17, 44.41], [-7.39, -7.91, 43.89], [-5.42, 1.66, 43.67], [-3.89, -6.25, 43.1], [-6.77, -0.24, 42.44], [-6.56, 3.38, 41.05], [-5.44, -8.43, 40.4], [-7.9, 1.48, 39.81], [-5.09, -4.55, 39.59], [-4.49, 2.98, 39.08], [-6.62, -6.78, 38.49], [-6.03, 0.75, 37.97], [-3.22, -5.28, 37.75], [-8.01, -8.74, 37.18], [-4.56, -7.18, 36.52], [-4.37, -3.55, 35.09], [-7.24, 2.46, 34.48], [-5.69, -5.42, 33.8], [-6.05, -9.21, 33.79], [-8.58, 0.55, 33.1], [-5.21, 1.95, 32.5], [-3.9, -6.18, 31.92], [-7.26, -7.67, 31.96], [-6.65, -0.01, 31.23], [-6.28, 3.98, 30.51]], "relaxed_positions_A": [[-9.49, 4.08, 7.79], [-2.05, -3.61, 8.51], [-6.62, -0.17, 8.49], [-2.16, -5.76, 7.62], [-3.52, -2.35, 9.84], [-1.4, -6.56, 9.73], [-8.29, 3.27, 9.94], [-8.47, 0.69, 10.07], [-2.43, -5.93, 11.84], [-4.72, -6.69, 11.94], [-2.35, -3.31, 11.96], [-9.41, 4.27, 12.09], [-8.22, 0.94, 13.88], [-5.91, -3.34, 14.01], [-1.16, -6.69, 14.01], [-3.61, -2.61, 14.13], [-9.56, 4.08, 15.93], [-2.36, -3.34, 16.05], [-4.71, -6.69, 16.05], [-2.28, -5.75, 16.18], [-3.47, -2.41, 17.98], [-1.16, -6.69, 18.1], [-8.3, 3.34, 18.1], [-8.36, 0.74, 18.22], [-2.42, -5.95, 20.02], [-4.71, -6.69, 20.14], [-2.36, -3.34, 20.14], [-9.41, 4.28, 20.27], [-8.22, 0.94, 22.07], [-5.91, -3.34, 22.19], [-1.16, -6.69, 22.19], [-3.61, -2.61, 22.31], [-9.6, 4.12, 24.03], [-2.37, -3.36, 24.24], [-4.73, -6.71, 24.23], [-2.3, -5.76, 24.37], [-3.39, -2.38, 26.19], [-1.4, -6.56, 26.47], [-8.26, 3.3, 26.1], [-8.49, 0.72, 26.31], [-2.33, -5.99, 28.57], [-4.33, -6.76, 27.71], [-2.3, -3.44, 28.34], [-9.34, 4.18, 28.25], [-4.71, -9.3, 7.79], [-4.44, 3.07, 8.51], [-11.33, -6.86, 8.49], [-4.55, 0.93, 7.62], [-8.23, -9.04, 9.84], [-3.79, 0.13, 9.73], [-3.51, -10.11, 9.94], [-1.37, 0.69, 10.07], [-4.82, 0.76, 11.84], [-7.11, -0.01, 11.94], [-7.07, -10.0, 11.96], [-4.62, -9.11, 12.09], [-3.44, -12.44, 13.88], [-8.3, 3.34, 14.01], [-3.55, 0.0, 14.01], [-6.0, 4.08, 14.13], [-4.78, -9.3, 15.93], [-4.75, 3.34, 16.05], [-7.1, 0.0, 16.05], [-4.67, 0.94, 16.18], [-8.19, -9.1, 17.98], [-3.55, 0.0, 18.1], [-3.52, -10.03, 18.1], [-1.26, 0.74, 18.22], [-4.81, 0.74, 20.02], [-7.1, 0.0, 20.14], [-4.75, 3.34, 20.14], [-4.63, -9.1, 20.27], [-3.44, -12.44, 22.07], [-8.3, 3.34, 22.19], [-3.55, 0.0, 22.19], [-6.0, 4.08, 22.31], [-4.76, -9.31, 24.11], [-7.06, -10.03, 24.23], [-7.1, -0.02, 24.22], [-4.66, 0.94, 24.35], [-8.21, -9.01, 26.07], [-3.56, 0.03, 26.31], [-3.56, -10.01, 26.33], [-1.23, 0.75, 26.47], [-4.79, 0.71, 28.2], [-6.85, -0.2, 27.68], [-4.7, 3.28, 28.11], [-4.67, -8.99, 28.44], [-7.1, -2.61, 7.79], [-9.15, -3.61, 8.51], [-4.23, -6.86, 8.49], [-9.26, -5.76, 7.62], [-10.62, -2.35, 9.84], [-8.51, -6.56, 9.73], [-5.9, -3.42, 9.94], [-6.08, -6.0, 10.07], [-9.53, -5.93, 11.84], [-0.01, -0.01, 11.94], [-9.46, -3.31, 11.96], [-7.02, -2.42, 12.09], [-5.83, -5.75, 13.88], [-3.52, -10.03, 14.01], [-8.26, -6.69, 14.01], [-10.72, -2.61, 14.13], [-7.17, -2.61, 15.93], [-9.46, -3.34, 16.05], [0.0, 0.0, 16.05], [-9.38, -5.75, 16.18], [-10.58, -2.41, 17.98], [-8.26, -6.69, 18.1], [-5.91, -3.34, 18.1], [-5.97, -5.95, 18.22], [-9.52, -5.95, 20.02], [0.0, 0.0, 20.14], [-9.46, -3.34, 20.14], [-7.02, -2.41, 20.27], [-5.83, -5.75, 22.07], [-3.52, -10.03, 22.19], [-8.26, -6.69, 22.19], [-10.72, -2.61, 22.31], [-7.16, -2.62, 24.11], [-9.48, -3.3, 24.28], [-2.34, -13.35, 24.26], [-9.4, -5.72, 24.36], [-10.64, -2.3, 26.15], [-8.41, -6.58, 26.39], [-5.8, -3.3, 26.24], [-6.02, -5.9, 26.35], [-9.27, -6.04, 28.54], [-11.39, -6.84, 27.91], [-9.14, -3.69, 27.69], [-6.99, -2.45, 28.41], [-10.26, 1.47, 52.91], [-0.39, -1.33, 52.33], [-8.37, -2.55, 51.51], [-8.62, -6.29, 51.54], [-1.77, -3.29, 51.02], [-7.92, 4.79, 50.41], [-6.48, -3.24, 49.74], [-9.97, -4.84, 49.71], [-9.28, 2.86, 49.09], [-11.3, -6.72, 48.45], [-7.93, -5.32, 47.03], [-7.64, -1.52, 46.37], [-9.27, -7.22, 45.78], [-0.97, -2.1, 45.56], [-9.02, -3.49, 45.05], [-2.5, -4.33, 44.47], [-10.56, -5.72, 43.94], [-8.59, 3.85, 43.72], [-7.05, -4.06, 43.15], [-9.93, 1.95, 42.49], [-0.24, -1.12, 41.11], [-8.6, -6.24, 40.45], [-1.57, -3.02, 39.86], [-8.25, -2.36, 39.65], [-7.66, 5.17, 39.13], [-9.79, -4.59, 38.55], [-9.19, 2.94, 38.03], [-6.38, -3.09, 37.8], [-11.17, -6.55, 37.23], [-7.72, -4.99, 36.57], [-7.49, -1.34, 35.04], [-0.91, -2.0, 34.46], [-8.89, -3.21, 33.76], [-9.13, -7.11, 33.83], [-2.29, -3.97, 33.04], [-8.48, 4.16, 32.66], [-7.0, -3.95, 32.03], [-10.5, -5.43, 32.24], [-9.76, 2.17, 31.27], [-9.44, 6.24, 30.76], [-3.94, -2.99, 52.91], [-3.56, 0.9, 52.33], [-2.04, -7.01, 51.51], [-2.29, -10.75, 51.54], [-4.94, -1.06, 51.02], [-1.59, 0.33, 50.41], [-9.65, -1.01, 49.74], [-3.64, -9.3, 49.71], [-2.95, -1.6, 49.09], [-4.97, -11.18, 48.45], [-11.1, -3.09, 47.03], [-1.32, -5.98, 46.37], [-2.94, -11.68, 45.78], [-4.13, 0.13, 45.56], [-2.69, -7.95, 45.05], [-5.66, -2.1, 44.47], [-4.23, -10.17, 43.94], [-2.26, -0.61, 43.72], [-10.21, -1.84, 43.15], [-3.6, -2.51, 42.49], [-3.4, 1.11, 41.11], [-2.27, -10.7, 40.45], [-4.73, -0.79, 39.86], [-1.92, -6.82, 39.65], [-1.33, 0.71, 39.13], [-3.46, -9.05, 38.55], [-2.86, -1.51, 38.03], [-9.54, -0.86, 37.8], [-4.84, -11.01, 37.23], [-10.89, -2.76, 36.57], [-1.23, -5.78, 35.04], [-4.13, 0.34, 34.48], [-2.53, -7.67, 33.76], [-3.0, -11.67, 33.98], [-5.52, -1.65, 33.22], [-2.09, -0.3, 32.47], [-10.16, -1.69, 31.95], [-4.09, -9.97, 32.23], [-3.42, -2.31, 30.96], [-3.01, 1.66, 30.72], [-7.1, -0.76, 52.91], [-6.72, 3.13, 52.33], [-5.2, -4.78, 51.51], [-5.45, -8.52, 51.54], [-8.1, 1.17, 51.02], [-4.75, 2.56, 50.41], [-3.32, -5.47, 49.74], [-6.81, -7.07, 49.71], [-6.12, 0.63, 49.09], [-8.13, -8.95, 48.45], [-4.77, -7.55, 47.03], [-4.48, -3.75, 46.37], [-6.1, -9.45, 45.78], [-7.29, 2.36, 45.56], [-5.86, -5.72, 45.05], [-8.83, 0.13, 44.47], [-7.39, -7.94, 43.94], [-5.42, 1.62, 43.72], [-3.89, -6.29, 43.15], [-6.77, -0.28, 42.49], [-6.57, 3.34, 41.11], [-5.44, -8.47, 40.45], [-7.9, 1.44, 39.86], [-5.09, -4.59, 39.65], [-4.49, 2.94, 39.13], [-6.62, -6.82, 38.55], [-6.03, 0.72, 38.03], [-3.22, -5.32, 37.8], [-8.01, -8.78, 37.23], [-4.56, -7.22, 36.57], [-4.32, -3.52, 35.14], [-7.23, 2.5, 34.48], [-5.68, -5.4, 33.89], [-6.12, -9.28, 33.82], [-8.59, 0.54, 33.12], [-5.23, 1.93, 32.48], [-3.89, -6.15, 32.0], [-7.29, -7.72, 31.98], [-6.64, -0.05, 31.25], [-6.29, 3.94, 30.52]], "largest_force_eV_per_A": 0.025}, "notes_on_the_results": {"warnings": ["r²SCAN all but closes CuInSe₂'s gap, so its edges are less sure."]}, "run_times": ["structure search with the learned potential PET-MAD and D3 (252 atoms): 640 s on 16 vCPUs (AMD EPYC).", "r²SCAN+rVV10 potentials and edges of a bulk crystal in our DFT code, 2 runs (8 to 10 atoms): 6 to 10 s each on 16 vCPUs (AMD EPYC).", "HSE06 band edges of a bulk crystal in our DFT code, 2 runs (8 to 10 atoms): 13 to 19 s each on 16 vCPUs (AMD EPYC).", "r²SCAN+rVV10 relaxation of a slab in our DFT code (252 atoms): 718 s on 60 vCPUs (AMD EPYC).", "r²SCAN+rVV10 single point of a slab in our DFT code (252 atoms): 363 s on 60 vCPUs (Intel Xeon).", "r²SCAN+rVV10 relaxation of a slab in our DFT code, 2 runs (120 to 132 atoms): 256 to 324 s each on 16 vCPUs (AMD EPYC).", "r²SCAN+rVV10 single point of a slab in our DFT code, 2 runs (120 to 132 atoms): 117 to 135 s each on 16 vCPUs (AMD EPYC).", "r²SCAN+rVV10 relaxation of a slab in our DFT code, with no result as it stopped with an error, 2 runs: 424 to 441 s each on 16 vCPUs (Intel Xeon).", "r²SCAN+rVV10 single point of a slab in our DFT code, with no result as it stopped with an error, 2 runs: 320 to 335 s each on 16 vCPUs (AMD EPYC, Intel Xeon)."]}